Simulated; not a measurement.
{"subject": "Segregation of Mg to the (11-21)[1-100] symmetric tilt boundary of Ru (hcp)", "series": ["Guests at the (11-21)[1-100] symmetric tilt boundary of Ru (hcp), in which the guest changes", "Mg at the grain boundaries of Ru (hcp), in which the boundary changes", "Mg at the (11-21)[1-100] symmetric tilt boundary of hcp metals, in which the host changes"], "method": "Plane-wave PAW r²SCAN, at a cutoff of 450 eV, with no spin–orbit coupling, zero-point energy or entropy. The periodic cell has 160 sites and one guest for every 0.84 nm² of the boundary, 9.4 Å from its images. Its size is fixed, and its second boundary, whose atoms are held, is 12.9 Å away. The learned potential PET-MAD proposed forms at the boundary from 21 starts. r²SCAN relaxed 6 of those forms, mostly the likeliest to be lowest. The perfect crystal, in a cell of 96 sites, was searched likewise. The starts had the guest both on sites and in holes, and an atom that it replaces goes to the perfect crystal. A guest beside a vacancy wasn't tried, and a large one may lie lower there. Relaxations ran to 0.015 eV/Å, looser than the program's default, on 5 k-points with a Gaussian smearing of 0.25 eV. Each energy is a single point on 29 k-points, at a smearing of 0.15 eV, with a search for lower electronic states, extrapolated to no smearing. In those the program solves a few k-points and interpolates to the rest, which isn't its default, and the search's trials take a coarser mesh. The other cells' meshes are about as dense. The other methods are such single points on r²SCAN's lowest structures, scaled to their own volume of Ru: PBEsol (360 eV, lengths × 0.9954) and RPBE (360 eV, lengths × 1.0116). Neighbours are an element's atoms up to 1.25 times as far as its nearest. A segregation energy is a form's energy less that of the guest's lowest form in the perfect crystal, so a negative one means that the boundary binds it. Whether the guest would dissolve or precipitate isn't tested.", "known_errors": "In our tests on 14 cases in metals, twice the area moved the lowest segregation energy by 0.04 eV on average (6% of the mean size, and at most 0.20 eV), and the change in the work of separation by 0.05 eV on average (5% of the mean size, and at most 0.39 eV). Harder searches on other potentials found a form over 0.05 eV lower, in the bulk or at the boundary, in none of 40 random cases, and on the faces in 1 of 40.", "lab_check": "This sort missed its lab check, of segregation energies in metals. Differences between guests' enthalpies in one metal were off by 0.43 eV, or 139% of their measured size. The median of three of our higher-energy boundaries stood for a polycrystal. Ours is the lowest site's energy at 0 K, while a measurement is made hot, and averages over many sites.", "clean_boundary": {"method": "r²SCAN", "crystal": "hcp", "disorientation_deg": 35.21, "energy_J_m2": 0.995, "excess_volume_A": 0.05, "work_of_separation_J_m2": 6.13, "roomiest_hole_radius_A": 1.89, "roomiest_hole_radius_in_the_bulk_A": 1.89, "repeat_in_coincidence_cells": 1, "found_by": "A search of 2,897 trials on interatomic potentials, ranked by the learned PET-MAD, varied the grains' slide, the boundary's number of atoms and its repeat, at the crystal's composition. r²SCAN relaxed the lowest candidates, and this is the lowest of those that ended soundly, or the simplest that ties with it."}, "in_the_perfect_crystal": [{"form": "in place of Ru", "r²SCAN": {"site_without_the_guest": {"neighbours": "12 Ru at a mean 2.67 Å", "Voronoi_volume_A3": 13.5}, "guest_to_neighbours_A": {"Ru": [2.69, 2.69, 2.69, 2.69, 2.69, 2.69, 2.74, 2.74, 2.74, 2.74, 2.74, 2.74]}, "guest_Voronoi_volume_A3": 14.1, "largest_move_of_the_host_A": 0.05, "guest_Bader_charge_e": 1.6}}], "at_the_boundary": [{"form": "in place of Ru, 1.3 Å from the plane (the roomiest site)", "such_places_per_nm2": 9.55, "r²SCAN": {"site_without_the_guest": {"neighbours": "12 Ru at a mean 2.70 Å", "Voronoi_volume_A3": 13.7}, "guest_to_neighbours_A": {"Ru": [2.59, 2.59, 2.62, 2.67, 2.7, 2.71, 2.74, 2.76, 2.77, 2.8, 2.92, 3.12]}, "guest_Voronoi_volume_A3": 14.4, "guest_Bader_charge_e": 1.59}}, {"form": "in place of Ru, 0.7 Å from the plane", "such_places_per_nm2": 9.55, "r²SCAN": {"site_without_the_guest": {"neighbours": "12 Ru at a mean 2.71 Å", "Voronoi_volume_A3": 13.7}, "guest_to_neighbours_A": {"Ru": [2.56, 2.6, 2.61, 2.67, 2.69, 2.72, 2.73, 2.74, 2.77, 2.85, 2.93, 3.04]}, "guest_Voronoi_volume_A3": 14.3, "largest_move_of_the_host_A": 0.09, "guest_Bader_charge_e": 1.59}}, {"form": "in place of Ru, on the plane", "such_places_per_nm2": 4.77, "r²SCAN": {"site_without_the_guest": {"neighbours": "12 Ru at a mean 2.70 Å", "Voronoi_volume_A3": 13.7}, "guest_to_neighbours_A": {"Ru": [2.59, 2.59, 2.63, 2.63, 2.67, 2.67, 2.76, 2.76, 2.8, 2.8, 2.93, 2.93]}, "guest_Voronoi_volume_A3": 14.2, "largest_move_of_the_host_A": 0.08, "guest_Bader_charge_e": 1.59}}, {"form": "in place of Ru, 1.9 Å from the plane", "such_places_per_nm2": 9.55, "r²SCAN": {"site_without_the_guest": {"neighbours": "12 Ru at a mean 2.68 Å", "Voronoi_volume_A3": 13.6}, "guest_to_neighbours_A": {"Ru": [2.62, 2.64, 2.65, 2.7, 2.7, 2.7, 2.71, 2.73, 2.77, 2.78, 2.88, 2.88]}, "guest_Voronoi_volume_A3": 14.3, "largest_move_of_the_host_A": 0.21, "guest_Bader_charge_e": 1.59}}, {"form": "in place of Ru, 2.6 Å from the plane (the tightest site)", "such_places_per_nm2": 9.55, "r²SCAN": {"site_without_the_guest": {"neighbours": "12 Ru at a mean 2.67 Å", "Voronoi_volume_A3": 13.4}, "guest_to_neighbours_A": {"Ru": [2.67, 2.68, 2.68, 2.69, 2.69, 2.7, 2.71, 2.72, 2.76, 2.76, 2.76, 2.78]}, "guest_Voronoi_volume_A3": 14.1, "largest_move_of_the_host_A": 0.13, "guest_Bader_charge_e": 1.59}}, {"form": "in place of Ru, 3.2 Å from the plane", "such_places_per_nm2": 9.55, "r²SCAN": {"site_without_the_guest": {"neighbours": "12 Ru at a mean 2.67 Å", "Voronoi_volume_A3": 13.4}, "guest_to_neighbours_A": {"Ru": [2.66, 2.66, 2.67, 2.67, 2.69, 2.71, 2.71, 2.73, 2.75, 2.75, 2.76, 2.78]}, "guest_Voronoi_volume_A3": 14.1, "largest_move_of_the_host_A": 0.17, "guest_Bader_charge_e": 1.59}}], "cohesion": {"method": "The cell is parted at the weakest cut that was found for the clean boundary (others may be as weak) by 13 Å of vacuum, with a dipole correction, and relaxed. The change in the work of separation is the guest's energy on the faces less that in its lowest form at the boundary (Rice and Wang's measure), so a positive one strengthens it and a negative one embrittles it. This is ideal brittle parting, with no plasticity, and it matters only as far as the guest gathers there. r²SCAN relaxed 4 of the potential's forms on the faces.", "lab_check": "This sort passed its lab check, of the sign of a guest's effect on cohesion in metals. Most of those measurements are loose, and the size of the change is unchecked.", "doubts": ["Some of these results are doubtful; see the notes after them."], "with_the_guest_in_its_lowest_form_on_or_just_under_either_face": {"form": "in place of Ru, 0.3 Å beyond the outermost plane of a face", "r²SCAN": {"site_without_the_guest": {"neighbours": "6 Ru at a mean 2.59 Å"}, "guest_off_that_site_A": 0.31, "guest_to_neighbours_A": {"Ru": [2.74, 2.77, 2.78, 2.81, 2.83, 2.85]}, "largest_move_of_the_host_A": 0.09, "guest_Bader_charge_e": 1.42, "change_in_work_function_eV": -0.22, "segregation_energy_eV": -2.31}, "change_in_work_of_separation_eV_per_guest": {"r²SCAN": -1.7, "PBEsol": -1.96, "RPBE": -1.53}, "at_this_coverage": {"r²SCAN": {"J_m2": -0.33, "percent_of_the_clean_work": -5.3}}, "agreement": "The methods agree on the sign. In r²SCAN, PBEsol and RPBE it lowers the work of separation of the boundary. They span 0.43 eV, or 22% of the largest."}, "with_the_guest_left_where_that_cut_finds_it": {"form": "in place of Ru, 0.2 Å beneath the outermost plane of a face", "r²SCAN": {"site_without_the_guest": {"neighbours": "8 Ru at a mean 2.63 Å"}, "guest_off_that_site_A": 0.4, "guest_to_neighbours_A": {"Ru": [2.69, 2.72, 2.72, 2.81, 2.82, 2.82, 2.93, 3.01]}, "largest_move_of_the_host_A": 0.2, "guest_Bader_charge_e": 1.48, "change_in_work_function_eV": -0.09, "segregation_energy_eV": -1.79}, "change_in_work_of_separation_eV_per_guest": {"r²SCAN": -1.18, "PBEsol": -1.31, "RPBE": -1.08}, "at_this_coverage": {"r²SCAN": {"J_m2": -0.23, "percent_of_the_clean_work": -3.7}}, "agreement": "The methods agree on the sign. In r²SCAN, PBEsol and RPBE it lowers the work of this parting, which isn't the easiest. They span 0.23 eV, or 18% of the largest."}, "notes_on_the_results": {"doubts": ["In r²SCAN, on the faces, the cell without the guest is magnetic, which may be an artefact."]}}, "structure": {"about": "The lowest form at the boundary, relaxed in r²SCAN, in Å, from the guest outwards. The boundary is normal to z.", "cell": [[9.367, 0.0, 0.0], [-4.684, 8.943, 0.0], [0.0, 0.0, 25.881]], "atoms": "Mg 0.00 0.00 0.00; Ru 2.23 0.25 1.28; Ru -1.43 -2.08 0.58; Ru -1.49 2.03 -0.70; Ru -0.31 -0.10 2.65; Ru 0.87 1.63 -1.96; Ru -2.31 -0.45 -1.34; Ru 0.88 -2.52 -0.64; Ru 1.02 2.49 0.62; Ru 0.07 -0.87 -2.63; Ru 2.41 -0.45 -1.35; Ru -2.58 0.25 1.36; Ru 1.17 -2.08 2.01; Ru -1.16 2.35 1.96; Ru -1.48 1.16 -3.24; Ru -1.48 -2.87 -1.97; Ru 3.22 1.98 -0.67; Ru 3.25 -2.06 0.56; Ru 1.20 1.93 3.23; Ru 0.05 4.02 -1.30; Ru -1.15 -2.54 3.23; Ru -0.13 -4.22 1.30; Ru 2.04 -0.48 3.90; Ru -3.75 2.42 0.59; Ru -3.51 -2.10 2.02; Ru -3.81 1.59 -1.96; Ru -4.65 -0.02 -0.06; Ru -2.27 -1.27 -3.90; Ru 0.86 0.76 -4.55; Ru 3.19 1.18 -3.26; Ru 0.85 -3.31 -3.26; Ru 3.20 -2.89 -1.97; Ru -2.64 -0.48 3.91; Ru 2.41 -1.27 -3.91; Ru -1.11 1.56 4.54; Ru -2.27 3.62 -2.61; Ru -2.31 4.45 -0.06; Ru -2.28 -4.47 -0.08; Ru 0.07 3.20 -3.90; Ru 2.42 3.63 -2.61; Ru 4.40 -0.07 2.61; Ru -3.47 1.95 3.25; Ru -0.32 -0.90 5.17; Ru 3.54 -2.52 3.25; Ru 0.07 -1.68 -5.17; Ru 4.74 -0.86 -2.58; Ru 2.04 4.38 2.61; Ru 1.24 -2.93 4.53; Ru -0.30 3.99 3.88; Ru -2.61 4.39 2.61; Ru 3.58 1.55 4.53; Ru -3.83 0.76 -4.55; Ru -1.49 0.35 -5.82; Ru -1.49 -3.71 -4.55; Ru 1.24 1.13 5.83; Ru 5.56 -2.49 -0.65; Ru 4.49 -4.20 1.33; Ru -4.65 4.03 -1.32; Ru -2.28 2.78 -5.18; Ru 2.41 2.79 -5.19; Ru 2.02 3.56 5.17; Ru -5.85 2.39 1.99; Ru 3.19 0.35 -5.82; Ru 3.20 -3.73 -4.55; Ru -1.10 -3.34 5.83; Ru -2.66 3.57 5.18; Ru 4.36 -0.90 5.18; Ru -4.61 3.19 -3.90; Ru -3.44 1.13 5.83; Ru 0.07 2.38 -6.47; Ru 2.02 -1.31 6.48; Ru -2.66 -1.31 6.48; Ru 0.85 -0.07 -7.12; Ru -2.28 -2.09 -6.47; Ru 0.85 -4.12 -5.82; Ru 2.41 -2.09 -6.47; Ru 5.53 -3.31 -3.25; Ru -0.32 3.16 6.48; Ru 4.75 -1.68 -5.19; Ru -1.10 0.72 7.12; Ru -4.98 3.99 3.90; Ru 3.59 -3.34 5.82; Ru -0.31 -1.71 7.76; Ru 3.58 0.73 7.12; Ru 5.92 -2.93 4.54; Ru -3.84 -0.07 -7.12; Ru 1.24 -3.75 7.12; Ru 0.07 -2.51 -7.77; Ru -4.62 2.38 -6.47; Ru -2.27 1.96 -7.77; Ru 2.41 1.96 -7.77; Ru 2.03 2.76 7.76; Ru 1.24 0.32 8.39; Ru -1.50 4.40 -7.12; Ru -1.49 -0.49 -8.41; Ru -2.65 2.76 7.76; Ru -5.00 3.16 6.48; Ru 3.19 -0.49 -8.41; Ru 5.54 -4.12 -5.82; Ru 4.37 -1.71 7.76; Ru -3.44 0.32 8.40; Ru 0.03 1.53 -9.05; Ru 0.85 3.98 -8.41; Ru -0.31 2.36 9.04; Ru -1.10 -4.15 8.39; Ru 4.75 -2.51 -7.77; Ru 2.03 -2.12 9.04; Ru -2.66 -2.12 9.04; Ru -1.10 -0.08 9.69; Ru -2.31 -2.94 -9.05; Ru 0.88 -0.89 -9.71; Ru 2.38 -2.94 -9.05; Ru 5.93 -3.75 7.12; Ru 3.58 -4.15 8.39; Ru -3.83 3.98 -8.41; Ru -4.65 1.53 -9.05; Ru 3.59 -0.08 9.69; Ru -6.18 4.41 -7.12; Ru -1.46 3.58 -9.71; Ru -3.80 -0.89 -9.71; Ru -5.00 2.36 9.04; Ru -2.31 1.12 -10.32; Ru 2.38 1.12 -10.32; Ru -0.32 -2.52 10.34; Ru 1.25 4.39 9.69; Ru 2.03 1.95 10.34; Ru 0.03 -3.35 -10.32; Ru -2.66 1.95 10.34; Ru 1.24 -0.50 10.98; Ru -1.43 -1.32 -10.93; Ru -3.44 4.39 9.69; Ru 0.91 3.15 -10.93; Ru 3.25 -1.32 -10.93; Ru 4.37 -2.52 10.34; Ru -3.44 -0.50 10.98; Ru -0.12 0.82 -11.65; Ru -0.28 1.53 11.62; Ru -1.10 3.97 10.98; Ru 4.72 -3.35 -10.32; Ru -3.77 3.15 -10.93; Ru -6.14 3.58 -9.71; Ru 2.06 -2.95 11.62; Ru -2.62 -2.95 11.62; Ru -1.13 -0.89 12.28; Ru 2.22 -3.65 -11.65; Ru -2.46 -3.65 -11.65; Ru 1.18 -1.32 -12.38; Ru -4.81 0.82 -11.65; Ru -4.96 1.53 11.62; Ru 3.55 -0.89 12.28; Ru -1.16 3.15 -12.38; Ru 1.21 3.58 12.28; Ru -3.50 -1.32 -12.38; Ru -5.78 3.97 10.98; Ru 2.06 1.12 12.89; Ru -2.62 1.12 12.89; Ru -3.47 3.58 12.28; Ru -0.28 -3.35 12.89; Ru 4.40 -3.35 12.89; Ru -5.84 3.15 -12.38"}, "run_times": ["relaxations with the learned potential PET-MAD, which propose the guest's sites, 3 runs (96 to 160 atoms): 154 to 184 s each on 16 vCPUs (AMD EPYC, Intel Xeon).", "r²SCAN relaxation, 4 runs (96 to 97 atoms): 79 to 492 s each on 8 vCPUs (AMD EPYC, Intel Xeon).", "r²SCAN single point, with a search for lower electronic states, in the DFT code, 2 runs (96 atoms): 659 to 940 s each on 8 vCPUs (AMD EPYC).", "PBEsol stresses of the perfect crystal, for its lattice, in the DFT code (2 atoms): 13 s on 16 vCPUs (AMD EPYC).", "PBEsol single point, with a search for lower electronic states, in the DFT code, 2 runs (96 atoms): 295 to 524 s each on 8 vCPUs (AMD EPYC).", "RPBE stresses of the perfect crystal, for its lattice, in the DFT code (2 atoms): 13 s on 16 vCPUs (AMD EPYC).", "RPBE single point, with a search for lower electronic states, in the DFT code, 2 runs (96 atoms): 255 to 460 s each on 8 vCPUs (AMD EPYC).", "r²SCAN relaxation, 14 runs (160 to 161 atoms): 11 to 112 s each on one H200.", "r²SCAN relaxation, 4 runs (160 atoms): 12 to 57 s each on one H100.", "r²SCAN single point, with a search for lower electronic states, in the DFT code, 14 runs (160 to 161 atoms): 57 to 375 s each on one H200.", "r²SCAN single point, with a search for lower electronic states, in the DFT code (160 atoms): 59 s on one H100.", "PBEsol single point, with a search for lower electronic states, in the DFT code, 5 runs (160 atoms): 25 to 104 s each on one H200.", "RPBE single point, with a search for lower electronic states, in the DFT code, 4 runs (160 atoms): 29 to 65 s each on one H200.", "RPBE single point, with a search for lower electronic states, in the DFT code (160 atoms): 30 s on one H100.", "r²SCAN relaxation, in which at least one calculation stopped for want of memory, 4 runs: 2,433 to 4,570 s each on 16 vCPUs (AMD EPYC, Intel Xeon)."]}